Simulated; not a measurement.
{"material": "Fm-3m Pt(100) on Fm-3m RbF(100)", "family": "metals on semiconductors and insulators", "design": {"substrate": "RbF", "film": "Pt", "fit": 1}, "method": "One abrupt interface between two stoichiometric slabs in vacuum, at 0 K, with the film strained to the substrate. Indices are on the axes of each space group's standard setting. Each crystal was relaxed beforehand in r²SCAN+rVV10 in VASP. The learned potential PET-MAD ranked its faces and endings, and with D3 chose the arrangement, and but for magnetic metals and some other magnets set the film's thinning and inner displacements and each slab's far face, which DFT holds as they are. r²SCAN+rVV10 in our DFT code (PAW, 480 eV, dipole correction) relaxed up to 6 Å on each side of the interface, and the same atoms of each slab alone, for up to three pairs of endings. The values are those of the pair with the highest work of separation less the cost of its two cuts, which is the potential's less what the bare slabs gain in DFT. Band edges are those of the unstrained bulk crystals in HSE06, plus any spin–orbit shift from r²SCAN in VASP, lined up by the atoms' potentials in each slab's middle, and followed to the interface along any field there.", "check_against_measurements": {"summary": "The barriers were compared with published measurements on 249 pairs, whatever face was measured and with a pair's two barriers related by its measured gap, and were 0.45 eV off for electrons and 0.53 for holes (root mean square), with the largest misses on wide gaps. Their differences between two substrates under one metal beat predicting none, though for electrons only narrowly without the gaps of over 5 eV, but those between two metals on one substrate didn't: they were 0.44 eV off against 0.38, though 70% of those measured at 0.2 eV or more had the right sign. The works were compared with those of 62 pairs, mostly from liquid drops on ceramics or glass and then raised by 28% (the median by which the solid metals' calculated surface energies exceed their liquids' measured surface tensions), and were 0.76 J/m² too high on average, most of all on nitrides, SiC and diamond, and their differences were worse than predicting none (1.04 against 0.54 J/m²). The dipole is unchecked. Where two metals' barriers were calculated to differ by 0.65 eV or more, the measured difference was typically a third of that, so a ranking of metals is the calculation's, and may not hold in real contacts. The 25 electron barriers that were calculated at 0.6 eV or less, with 1.5 eV or more for holes, were 0.5 eV too low on average. About a fifth of the library was added after this comparison: most of its magnets, ordered alloys and semimetals, every crystal of over 24 atoms, and those with Pr, Nd or a noble gas. Eleven electron barriers with those metals, seven of them Cr's, were then 0.77 eV off, or 0.43 without Cr on BN, which was 2.2 eV too low. Three more were stopped unfinished.", "properties": {"electron barrier": {"bar": "missed, with an error in a change of substrate of 0.63 eV, against a bar of 0.40 and 1.31 for predicting no change", "least_change_taken_as_resolved": "0.65 eV"}, "hole barrier": {"bar": "missed, with an error in a change of substrate of 0.80 eV, against a bar of 0.40 and 1.71 for predicting no change", "least_change_taken_as_resolved": "0.8 eV"}}, "failed": {"a barrier's change between two metals on one substrate": "an error of 0.44 eV, against a bar of 0.40 and 0.38 for predicting no change", "work of separation": "an error in a change of 1.04 J/m², against a bar of 0.45 and 0.54 for predicting no change"}}, "known_limit": "Against measurements of liquid metals on crystals with a gap, this method's works of separation did worse than predicting no change. They are those of ideal, clean faces, and can be many times the measured ones, above all on diamond, SiC and nitrides. Our DFT code often warns that a k-mesh, which is shifted off Γ, lacks the crystal's symmetry. For 107 bulk crystals with that warning, the HSE06 gaps were within 0.1 eV of VASP's. Its effect on the slabs is untested.", "warnings": ["Nothing tests how far the two crystals would react in time, or whether this interface could be grown. Other faces, endings or oxygen contents can give very different values."], "substrate": {"formula": "RbF", "space_group": "Fm-3m", "lattice_lengths_A": [5.588, 5.588, 5.588], "face": "(100)", "cells_in_the_ending": 1, "outer_planes_before_relaxing": "RbF, RbF at 2.8 Å", "on_the_relaxed_bare_face": "each element's outermost atom lies at a depth of 0.0 Å for Rb and 0.1 Å for F", "hse06_gap_eV": 7.74, "r2scan_rvv10_gap_without_spin_orbit_coupling_eV": 6.35, "spin_orbit_coupling_included": true, "bare_ionisation_energy_eV": 7.3, "bare_electron_affinity_eV": -0.44}, "film": {"formula": "Pt", "space_group": "Fm-3m", "lattice_lengths_A": [3.935, 3.935, 3.935], "face": "(100)", "cells_in_the_ending": 1, "outer_planes_before_relaxing": "Pt, Pt at 2.0 Å", "note": "The lattice lengths are the unstrained crystal's, and the bare levels the strained film's.", "bare_work_function_eV": 5.79}, "fit": "2 cells of Pt(100) on 1 of RbF(100), with [010] along [011], in 15.6 Å² and 26 atoms; the film is strained by +0.4% and +0.4% in the plane and −0.6% along its normal", "values": {"electron_barrier_eV": 5.38, "hole_barrier_eV": 2.36, "work_of_separation_J_per_m2": 0.38, "shortest_distance_across_A": 3.72, "interface_dipole_eV": 0.85}, "standard_errors": {}, "definitions": {"electron_barrier_eV": "The substrate's conduction edge less the Fermi level.", "hole_barrier_eV": "The Fermi level less the substrate's valence edge.", "work_of_separation_J_per_m2": "The energy to part the interface into two relaxed slabs, with the film still strained.", "shortest_distance_across_A": "The shortest distance between an atom of the substrate and one of the film.", "interface_dipole_eV": "How far joining raises the film's levels against the substrate's, from where a common vacuum level puts them."}, "search": ["the learned potential PET-MAD, with D3's dispersion, relaxed 32 placings, and has a work of separation of 0.38 J/m² for this one", "RbF ends, before relaxing and in one cell of its face, in RbF, RbF at 2.8 Å"], "other_endings": [], "bonding": "shortest distance across 3.72 Å (Pt–Rb, the film's atom first); contacts within 1.17 times their covalent radii and 0.7 Å of both atoms' shortest: Pt–Rb 25.6 per nm² at 3.72–3.77 Å", "structure": {"cell_A": [[3.951, 0.0, 0.0], [0.0, 3.951, 0.0], [0.0, 0.0, 43.2]], "symbols": "Rb F Rb F Rb F Rb F Rb F Rb F Rb F Pt Pt Pt Pt Pt Pt Pt Pt Pt Pt Pt Pt", "substrate_atoms": 14, "positions_from_the_learned_potential_A": [[0.0, 0.0, 6.79], [1.98, 1.98, 6.85], [1.99, 1.98, 9.6], [0.0, 0.0, 9.57], [0.0, 0.0, 12.39], [1.98, 1.98, 12.39], [1.98, 1.98, 15.19], [3.95, 0.0, 15.19], [0.0, 0.0, 17.98], [1.98, 1.98, 17.98], [1.97, 1.97, 20.81], [3.94, 0.0, 20.75], [3.93, 3.95, 23.59], [1.96, 1.98, 23.54], [2.0, 2.01, 36.41], [2.0, 0.03, 34.51], [2.0, 2.01, 32.56], [2.0, 0.03, 30.61], [2.0, 2.01, 28.66], [2.0, 0.03, 26.77], [0.03, 0.03, 36.41], [0.03, 2.01, 34.51], [0.03, 0.03, 32.56], [0.02, 2.01, 30.61], [0.03, 0.03, 28.67], [0.03, 2.0, 26.77]], "relaxed_positions_A": [[0.0, 0.0, 6.79], [1.98, 1.98, 6.85], [1.99, 1.98, 9.6], [0.0, 0.0, 9.57], [0.0, 0.0, 12.39], [1.98, 1.98, 12.39], [1.98, 1.98, 15.19], [3.95, 0.0, 15.19], [0.0, 0.0, 17.98], [1.98, 1.98, 17.98], [1.97, 1.97, 20.79], [3.94, -0.0, 20.78], [3.94, 3.95, 23.58], [1.96, 1.97, 23.56], [2.0, 2.01, 36.34], [2.0, 0.03, 34.44], [2.0, 2.01, 32.49], [2.0, 0.03, 30.56], [2.0, 2.01, 28.64], [2.0, 0.03, 26.76], [0.03, 0.03, 36.34], [0.03, 2.01, 34.44], [0.03, 0.03, 32.49], [0.03, 2.01, 30.56], [0.03, 0.03, 28.64], [0.03, 2.01, 26.76]], "largest_force_eV_per_A": 0.054}, "run_times": ["structure search with the learned potential PET-MAD and D3 (26 atoms): 53 s on 16 vCPUs (AMD EPYC).", "r²SCAN+rVV10 potentials and edges of a bulk crystal in our DFT code (2 atoms): 7 s on 16 vCPUs (AMD EPYC).", "HSE06 band edges of a bulk crystal in our DFT code (2 atoms): 4 s on 16 vCPUs (AMD EPYC).", "r²SCAN+rVV10 relaxation of a slab in our DFT code, 3 runs (12 to 26 atoms): 19 to 57 s each on 16 vCPUs (Intel Xeon).", "r²SCAN+rVV10 single point of a slab in our DFT code, 3 runs (12 to 26 atoms): 12 to 52 s each on 16 vCPUs (AMD EPYC, Intel Xeon)."]}